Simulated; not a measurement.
{"material": "amorphous Si₇₈Y₂₂ oxynitride with 38% N", "family": "silicate, aluminate and oxynitride glasses", "design": {"Al": 0, "Mg": 0, "Sr": 0, "La": 0, "Y": 22, "Sc": 0, "Ta": 0, "Ti": 0, "nitrogen": 38}, "nominal_atomic_percent": {"Si": 30.14, "Y": 8.5, "O": 38.05, "N": 23.32}, "method": "One small cell of this glass, which a learned potential quenched from the melt. r²SCAN in the DFT code relaxed the atoms without spin, in a cell whose volume the potential had set, and HSE06 was run on the result. A gap lies between a cell's highest filled and lowest empty levels at Γ, so tail and defect states count. The formation energy is from the elements' crystals and O₂ and N₂ molecules, with no correction. The quench is many orders of magnitude faster than any real melt's, and the glass has no hydrogen or pores, so a deposited film may be denser or lighter. This composition may crystallise, unmix or lose nitrogen when it is really melted.", "check_against_measurements": "None of these values has been checked against measurements.", "atoms_in_the_cell": {"N": 19, "O": 30, "Si": 24, "Y": 7}, "shows_crystalline_order": false, "formation_energy_ev_per_atom": -2.297, "r2scan_gap_ev": 3.318, "hse06_gap_ev": 4.213, "relaxation": {"converged": true, "steps": 13, "energy_change_ev": -0.198, "largest_force_left_ev_per_angstrom": 0.031}, "structure_from_the_learned_potential": {"cubic_cell_side_angstrom": 10.094, "positions_angstrom": {"N": [[5.297, 7.508, 9.262], [6.166, 0.314, 3.546], [9.406, 7.509, 3.795], [5.431, 3.808, 9.926], [7.215, 4.985, 2.55], [8.034, 3.21, 9.769], [2.085, 5.911, 6.095], [5.114, 2.98, 7.175], [7.942, 5.219, 5.219], [5.122, 6.625, 1.673], [4.174, 1.957, 4.849], [8.422, 9.312, 1.546], [9.062, 3.009, 3.933], [9.518, 0.4, 3.788], [0.699, 2.5, 8.933], [8.694, 2.898, 7.09], [1.776, 2.028, 3.51], [0.587, 8.512, 9.988], [6.373, 3.019, 4.442]], "O": [[0.055, 2.069, 1.55], [6.04, 0.422, 6.49], [2.669, 9.939, 5.342], [1.929, 0.608, 0.437], [0.471, 8.035, 7.113], [1.723, 2.052, 6.243], [8.0, 7.836, 6.159], [1.119, 8.835, 2.42], [1.679, 6.318, 1.199], [3.765, 0.619, 7.862], [2.856, 7.842, 7.904], [6.778, 5.017, 7.782], [9.433, 5.407, 7.39], [3.521, 7.224, 4.228], [4.501, 4.827, 5.263], [9.272, 6.209, 0.345], [2.839, 4.625, 2.889], [4.729, 7.142, 6.439], [6.728, 1.615, 1.41], [5.766, 9.27, 1.161], [6.597, 7.274, 4.042], [9.305, 0.037, 6.782], [1.357, 6.039, 8.785], [2.363, 3.114, 0.955], [4.109, 5.377, 8.255], [4.369, 2.446, 2.376], [8.413, 8.427, 8.713], [9.009, 0.709, 9.364], [3.285, 8.501, 0.888], [6.089, 1.313, 9.029]], "Si": [[4.335, 7.065, 8.057], [8.163, 4.581, 6.863], [10.09, 1.901, 3.195], [7.75, 4.047, 3.913], [4.874, 8.036, 0.681], [5.219, 1.263, 7.654], [1.59, 6.892, 7.379], [2.822, 3.034, 2.59], [1.806, 9.154, 0.933], [6.858, 0.05, 1.953], [1.187, 2.087, 0.395], [2.528, 1.439, 4.956], [8.998, 8.603, 7.183], [9.047, 2.307, 8.77], [9.552, 9.035, 2.96], [5.021, 3.311, 5.513], [5.367, 4.248, 8.277], [6.559, 2.461, 0.003], [5.383, 1.848, 3.548], [0.629, 6.742, 0.028], [9.054, 9.291, 9.98], [6.21, 6.256, 2.831], [8.134, 6.925, 4.789], [3.665, 6.205, 5.488]], "Y": [[4.824, 9.193, 5.124], [7.416, 5.32, 0.167], [1.701, 0.191, 7.562], [3.59, 5.138, 0.699], [0.9, 3.899, 7.163], [1.543, 6.627, 3.395], [8.102, 1.273, 5.377]]}}, "structure_relaxed_by_dft": {"cubic_cell_side_angstrom": 10.094, "positions_angstrom": {"N": [[5.086, 7.24, 9.452], [6.093, 0.272, 3.489], [9.44, 7.528, 3.818], [5.42, 3.805, 9.917], [7.162, 4.992, 2.566], [7.991, 3.181, 9.762], [2.074, 5.86, 6.122], [5.125, 2.918, 7.164], [7.958, 5.228, 5.238], [5.04, 6.728, 1.855], [4.182, 1.88, 4.84], [8.438, 9.337, 1.561], [9.073, 3.057, 3.91], [9.538, 0.437, 3.784], [0.667, 2.539, 8.934], [8.697, 2.919, 7.103], [1.767, 2.095, 3.482], [0.589, 8.526, 9.988], [6.368, 3.006, 4.423]], "O": [[0.023, 2.105, 1.527], [6.24, 0.463, 6.472], [2.554, 9.935, 5.214], [1.893, 0.652, 0.42], [0.483, 8.022, 7.104], [1.759, 2.038, 6.224], [8.036, 7.837, 6.185], [1.11, 8.879, 2.424], [1.777, 6.393, 1.164], [3.925, 0.364, 7.55], [2.83, 7.798, 7.916], [6.769, 4.985, 7.796], [9.412, 5.423, 7.441], [3.498, 7.228, 4.303], [4.471, 4.781, 5.268], [9.322, 6.196, 0.432], [2.85, 4.674, 2.876], [4.728, 7.115, 6.488], [6.697, 1.62, 1.425], [5.848, 9.267, 1.006], [6.671, 7.305, 4.072], [9.403, 0.022, 6.806], [1.311, 6.022, 8.794], [2.35, 3.164, 0.943], [4.074, 5.276, 8.168], [4.357, 2.506, 2.377], [8.408, 8.427, 8.727], [8.97, 0.718, 9.366], [3.296, 8.663, 0.958], [6.016, 1.273, 9.049]], "Si": [[4.279, 6.971, 8.077], [8.159, 4.599, 6.883], [10.074, 1.936, 3.166], [7.741, 4.065, 3.921], [4.827, 8.063, 0.78], [5.305, 1.209, 7.596], [1.562, 6.851, 7.389], [2.814, 3.087, 2.561], [1.785, 9.211, 0.94], [6.849, 0.042, 1.931], [1.173, 2.135, 0.391], [2.506, 1.455, 4.89], [9.015, 8.606, 7.212], [9.034, 2.309, 8.772], [9.564, 9.058, 2.983], [5.014, 3.256, 5.496], [5.363, 4.2, 8.262], [6.514, 2.44, 0.005], [5.379, 1.84, 3.506], [0.646, 6.756, 0.048], [9.053, 9.306, 9.99], [6.219, 6.302, 2.883], [8.174, 6.932, 4.816], [3.661, 6.175, 5.522]], "Y": [[4.774, 9.334, 5.247], [7.477, 5.273, 0.164], [1.728, 0.106, 7.383], [3.721, 5.199, 0.701], [0.885, 3.89, 7.146], [1.561, 6.665, 3.364], [8.158, 1.306, 5.407]]}}, "run_times": ["a learned potential's quench at 7 K/ps in LAMMPS, 4 melts to a run, 4 runs (396 to 404 atoms): 3,848 to 6,528 s each on 4 vCPUs (AMD EPYC, Intel Xeon).", "a learned potential's quench of 6 small cells in LAMMPS (80 atoms): 378 s on 4 vCPUs (AMD EPYC).", "r²SCAN relaxation, 6 runs (78 to 83 atoms): 38 to 78 s each on 16 vCPUs (AMD EPYC, Intel Xeon).", "r²SCAN single point, 6 runs (78 to 83 atoms): 4 to 12 s each on 16 vCPUs (AMD EPYC, Intel Xeon).", "HSE06 single point, 6 runs (78 to 83 atoms): 10 to 25 s each on 16 vCPUs (AMD EPYC)."]}